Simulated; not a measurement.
{"formula": "Ba3MnNpS6", "space_group": "R-3c", "property": "orbital make-up of the electronic states", "method": {"name": "r²SCAN+rVV10, with Löwdin's projections of the states", "program": "our DFT code", "known_error": "In our tests on 61 crystals, our DFT code and VASP agreed within 0.05 eV on a centre and 1 point on a share nine times in ten, but another choice of orbitals often changes a share by 10 to 60% of itself, and typically moves a centre by 0.1 eV, or by 0.3 for an early metal's d and 0.7 for a metal's p."}, "notes": ["Our DFT code projects the states on free atoms' orbitals, made orthogonal by Löwdin's method, and our own script averages over energy, so counts and shares are approximate.", "A shell's centre is the mean energy of the middle 80% of its filled states, over all its element's atoms, and its marks are the means around their 10% and 90% points. Its count includes its share of the bonds, so a formally empty shell has one too.", "Energies are from the valence-band top, and states are counted down to −12 eV, or −17 for Ba 5p, Np 6d and S 3p. A shell may have gaps between its marks, so its centre is a mean and needn't be a level. Weight in a distant band can pull a mark far out, and the centre too.", "In reality the 5f states of Np are much changed by spin–orbit coupling and by correlation, which are left out, so their figures are only a rough guide.", "The shares of the highest filled and the lowest empty state are means over any states that are degenerate with them. Those within 0.3 eV can differ, since a flatter band nearby can outweigh that state.", "The rest of the states lies in shells that aren't named, such as most elements' outer s, or in no orbital, as between the atoms. Most metals' empty p shells aren't projected on, so their neighbours' counts and shares take in part of that weight.", "The empty d shell of Ba is projected on for the shares, and not for the counts.", "The d shells of Ba and Np are wide enough to take in part of the neighbours' states, so their weight in the filled states can be too high.", "These states are calculated without spin–orbit coupling, which would split Ba 5p.", "The remaining notes are on the crystal's structure and ground state.", "A partly filled 5f shell has several states in r²SCAN, and a calculation can end in one that is up to 0.1 eV per atom above the lowest, with another gap and another ranking of the magnetic orders.", "The ground state's moments on neptunium are the spins alone, without the orbital moments that spin–orbit coupling brings. The real moments on neptunium, and their order, may be quite different, or they may vanish.", "r²SCAN puts the filled 5f levels of neptunium too high and the empty ones too low, so the real gap may be much wider than r²SCAN's.", "r²SCAN+rVV10 can choose the wrong magnetic order, or give one to a crystal that really has none."], "caution": "The crystal's structure or ground state is in some doubt; see the notes after the results.", "structure": {"cell": {"a": 12.047, "c": 13.569}, "sites": [["Ba", "18e", 0.3811, 0, 0.25], ["Mn", "6b", 0, 0, 0], ["Np", "6a", 0, 0, 0.25], ["S", "36f", 0.0283, 0.1816, 0.3823]], "relaxed_in": "r²SCAN+rVV10", "starting_structure": "a guess, made by putting other elements into another crystal's structure, and relaxing or resizing it with learned potentials"}, "values": {"filled_shells": {"Ba 5p": {"electrons_per_atom": 6.0, "centre_eV": -12.84, "lower_mark_eV": -13.6, "upper_mark_eV": -11.7}, "Mn 3d": {"electrons_per_atom": 5.3, "centre_eV": -2.93, "lower_mark_eV": -4.1, "upper_mark_eV": -0.9}, "Np 6d": {"electrons_per_atom": 2.4, "centre_eV": null, "lower_mark_eV": null, "upper_mark_eV": -2.1}, "Np 5f": {"electrons_per_atom": 3.9, "centre_eV": -1.46, "lower_mark_eV": -2.7, "upper_mark_eV": -0.7}, "S 3p": {"electrons_per_atom": 5.1, "centre_eV": -2.64, "lower_mark_eV": -4.1, "upper_mark_eV": -1.3}}, "shares_within_0.3_eV_of_the_valence_band_top_percent": {"S 3p": 53, "Mn 3d": 24, "Np 5f": 13, "Ba 5d": 5, "Np 6d": 1, "the rest": 3}, "shares_within_0.3_eV_of_the_conduction_band_bottom_percent": {"Np 5f": 81, "S 3p": 12, "Ba 5d": 3, "Np 6d": 1, "Mn 3d": 1, "the rest": 2}, "shares_of_the_highest_filled_state_percent": {"S 3p": 60, "Mn 3d": 23, "Np 5f": 9, "Ba 5d": 4, "the rest": 3}, "shares_of_the_lowest_empty_state_percent": {"Np 5f": 87, "S 3p": 7, "Ba 5d": 3, "Mn 3d": 2, "the rest": 1}}, "ground_state": {"method": "r²SCAN+rVV10", "program": "our DFT code", "energy_above_hull_meV_per_atom": 0, "magnetic_order": "antiferromagnetic"}, "notes_on_the_results": {"notes": ["Part of Np 6d lies far down, among the s bands, which pull its lower mark down to −12.6 eV, and can pull its centre too, which comes out at −4.91 eV, so neither is given as a value.", "The highest energy at which Ba 5p holds most of the states is −12.38 eV, with no empty range between that and the next filled states.", "The remaining notes are on the crystal's structure and ground state.", "The ground state's band edges weren't searched for again with spin–orbit coupling, so its gap with that may be too wide."]}, "run_times": {"this_property": ["Our DFT code, r²SCAN+rVV10 single point with density of states, 2 runs (44 atoms, 36 k-points, 175-point k-mesh for the density of states, spin-polarised): 13 to 14 min each on 16 vCPUs (Intel Xeon).", "Of these, the runs added for the analysis of the shells (methods run: r²SCAN+rVV10) used 3.5 vCPU-hours.", "Of these, the runs added for the analysis of the band edges (methods run: r²SCAN+rVV10) used 3.6 vCPU-hours.", "A calculation may also rest on runs that weren't added for it."]}}